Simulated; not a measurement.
{"property": "nucleation of a metal on a surface: a small cluster, flat against heaped", "metal": "Mo", "atoms": 3, "substrate": "TiN(111), with a full layer of F in the places of the next N", "series": ["Mo clusters on TiN(111), with a full layer of F in the places of the next N, by the number of atoms", "Clusters of 3 atoms on TiN(111), with a full layer of F in the places of the next N, by the metal", "Clusters of 3 Mo atoms, by the substrate"], "slab": "The slab was cut from the bulk crystal, with 7 atomic layers, of which 4 are Ti. The lowest 3 are held at the bulk's places. A held layer of O covers its back. Its cell has 108 atoms. The full, ordered layer is an idealised ending.", "method": "Plane-wave PAW DFT, with a dipole correction, a 3×3 k-mesh and 0.15 eV of Gaussian smearing, from which the energies are extrapolated to none. r²SCAN+rVV10 (cutoff 570 eV) chose the structures. RPBE (510 eV) and PBEsol (510 eV) relaxed those again wherever they give a value, with no wider search. All are on r²SCAN+rVV10's lattice. In the DFT code each final energy had a search for lower electronic states with collinear spins, which doesn't try every magnetic order. There is no spin–orbit, zero-point or thermal term, and no vibrations were calculated. The free atom is in each method's lowest state, which needn't be the real atom's.", "search": "The learned potentials PET-MAD-S v1.6.0 and PET-OMat-S v1.0.0 (with D3) and a third one relaxed 346 random, grown and altered starts, and any that split or came within 4.3 Å of its periodic image was dropped. r²SCAN+rVV10 at 450 eV on a 2×2 k-mesh shifted off Γ began to relax 14 of their low structures, and went on with 9, of which 4 had the full settings. A potential also chose some of the relaxations' steps, but every structure here ends on DFT's own forces (at most 0.06 eV/Å, or 0.08 in the other relaxed methods).", "definitions": "A cluster is heaped if an atom sits on top of others, or stands over 1.2 Å above one and clearly further from the slab, so an upright one counts. Any other is called flat, and can be tilted, puckered or even three-dimensional. Either may be a saddle. One under which a bond of the slab has parted counts apart, as reacted. Reactions, alloying and defects weren't searched for. But for their difference, the energies are of the lower of flat and heaped, and a positive binding is a gain.", "known_errors": "This method missed our own marks against measurements. In r²SCAN+rVV10, dimers' binding on metals had a median error of 47% (0.09 eV; always guessing the measured median gives 34%), too strong in 6 of 14, with the right sign in 10 of 11 changes over 0.1 eV. Lone atoms' binding, nearly all on metals, had a median error of 26% (0.53 eV; always guessing the measured median gives 15%), too strong in 21 of 26, with the right sign in 48 of 62 changes over 0.1 eV. Whether the flat cluster of six is the lower gave the observed wetting in 50 of 59 pairs, and wrongly said 'wets' in 9 and 'does not wet' in 0, while guessing that metals alone are wetted gets 50. No nitride, silica or passivated face was among these. A search of twice the effort from another seed, on 25 random pairs of this sort, ended over 0.1 eV lower for 8 of 129 structures and as much higher for 1 (by at most 1.2 eV, or 11% of that one's binding against free atoms). It found 6 forms that the first hadn't, and missed 3. With a denser mesh (and a metal one layer thicker) or a wider sheet, the binding per atom of 12 clusters of four against free atoms moved by at most 0.09 eV (2%). Heaped less flat moved by at most 0.11 eV (10% of its mean size), but for one case whose new search missed the lowest heap, by 2.0 eV.", "doubts": ["Some of these results are doubtful; see the notes after them."], "energies_eV": {"heaped less flat, for the whole cluster (positive if flat is lower)": {"r²SCAN+rVV10": 0.02, "PBEsol": 0.0}, "binding per atom, against lone adatoms": {"r²SCAN+rVV10": 1.62, "RPBE": 2.01, "PBEsol": 2.78}, "binding of the last atom, against a lone adatom": {"r²SCAN+rVV10": 2.27, "RPBE": 2.41, "PBEsol": 3.68}, "energy per atom over the bulk metal": {"r²SCAN+rVV10": 4.17, "RPBE": 3.63, "PBEsol": 4.28}, "binding per atom, against free atoms": {"r²SCAN+rVV10": 1.82, "RPBE": 2.02, "PBEsol": 2.84}}, "agreement_on_the_sign": {"heaped less flat, for the whole cluster (positive if flat is lower)": "too close to tell, as a value is within 0.05 eV of zero", "binding per atom, against lone adatoms": "all 3 methods agree"}, "changes_of_form": ["In RPBE the flat cluster became heaped."], "reacted_over_the_lowest_intact_in_r²SCAN+rVV10_eV": -2.99, "structures_in_r²SCAN+rVV10": {"surface_cell_ang": [[10.35, 0.0], [-5.17, 8.96]], "flat": {"shape": "planar", "raised_atoms": 0, "distances_between_neighbours_ang": [2.09, 2.26, 2.29], "each_atom's_nearest_in_the_slab_ang": ["F 2.22", "F 2.31", "F 2.29"], "heights_over_the_clean_slab's_highest_atom_but_H_ang": [2.32, 2.37, 2.36], "largest_move_of_a_slab_atom_but_H_ang": 0.26, "bader_charge_e": 0.95, "atoms'_Hirshfeld_moments_muB": [1.3, -0.2, -0.1], "moment_of_the_cell_muB": 1.0, "work_function_eV": 3.43, "binding_within_the_cluster_lifted_off_and_frozen_eV": 4.03, "binding_of_that_frozen_cluster_to_the_slab_eV": 1.41, "distance_to_its_periodic_image_ang": 8.4, "atoms_from_its_middle_ang": ["Mo 0.66 -1.17 -0.03", "Mo -1.23 0.06 0.02", "Mo 0.57 1.12 0.01"], "nearest_slab_atoms_ang": ["F 0.94 -1.65 -2.18", "F 0.92 1.67 -2.18", "F -1.93 0.02 -2.18"]}, "heaped": {"shape": "planar", "raised_atoms": 1, "distances_between_neighbours_ang": [2.15, 2.15, 2.31], "each_atom's_nearest_in_the_slab_ang": ["F 2.25", "F 2.25", "F 3.67"], "heights_over_the_clean_slab's_highest_atom_but_H_ang": [2.08, 2.09, 3.46], "largest_move_of_a_slab_atom_but_H_ang": 0.21, "bader_charge_e": 0.92, "atoms'_Hirshfeld_moments_muB": [0.7, 0.6, -0.3], "moment_of_the_cell_muB": 1.0, "work_function_eV": 3.39, "binding_within_the_cluster_lifted_off_and_frozen_eV": 4.04, "binding_of_that_frozen_cluster_to_the_slab_eV": 1.38, "distance_to_its_periodic_image_ang": 8.4, "atoms_from_its_middle_ang": ["Mo -1.20 -0.23 -0.46", "Mo 0.81 0.91 -0.45", "Mo 0.39 -0.69 0.92"], "nearest_slab_atoms_ang": ["F -1.07 -1.38 -2.38", "F 1.74 0.23 -2.38", "F -0.95 1.64 -2.57", "F -3.46 0.10 -2.43", "F 1.64 3.05 -2.44"]}, "reacted": {"shape": "planar", "distances_between_neighbours_ang": [2.28, 2.35, 2.58], "each_atom's_nearest_in_the_slab_ang": ["F 1.89", "F 2.12", "F 2.03"], "heights_over_the_clean_slab's_highest_atom_but_H_ang": [1.08, 1.14, 0.9], "slab_bonds_parted": {"F–Ti": 6}, "largest_move_of_a_slab_atom_but_H_ang": 2.87, "bader_charge_e": 0.56, "atoms'_Hirshfeld_moments_muB": [0.0, 0.0, 0.0], "moment_of_the_cell_muB": 0.0, "work_function_eV": 4.48, "distance_to_its_periodic_image_ang": 7.9, "atoms_from_its_middle_ang": ["Mo -1.01 1.01 0.04", "Mo -0.43 -1.20 0.10", "Mo 1.44 0.19 -0.14"], "nearest_slab_atoms_ang": ["F -1.74 2.00 1.48", "F 2.27 -1.64 0.14", "F -1.44 -2.97 -0.50", "F 1.78 2.48 -0.99", "Ti 2.45 0.83 -2.32", "Ti -0.09 -0.58 -2.31", "Ti -0.09 2.23 -2.15", "Ti -2.57 0.84 -2.18", "Ti 2.38 -1.96 -1.99", "F 4.26 0.91 -1.07", "F -0.93 3.91 -1.05", "F -3.60 2.37 -1.07", "Ti -0.17 -3.48 -2.16", "Ti -2.54 -2.13 -2.17", "F -3.66 -0.66 -1.07"]}}, "lone_adatom": {"binding_against_the_free_atom_eV": {"r²SCAN+rVV10": 0.2, "RPBE": 0.01, "PBEsol": 0.05}, "in_r²SCAN+rVV10": {"each_atom's_nearest_in_the_slab_ang": ["F 3.28"], "heights_over_the_clean_slab's_highest_atom_but_H_ang": [2.81], "largest_move_of_a_slab_atom_but_H_ang": 0.01, "bader_charge_e": 0.1, "atoms'_Hirshfeld_moments_muB": [5.8], "moment_of_the_cell_muB": 6.0, "work_function_eV": 4.36}}, "free_atom's_unpaired_electrons": {"r²SCAN+rVV10": 6.0, "RPBE": 6.0, "PBEsol": 6.0}, "bulk_metal_cohesive_energy_eV": {"r²SCAN+rVV10": 5.99, "RPBE": 5.65, "PBEsol": 7.12}, "clean_slab_in_r²SCAN+rVV10": {"work_function_eV": 4.28}, "other_runs": "Those of the lone adatom, the clean slab and the other references are in this pair's record of two atoms, and each smaller cluster's in its own.", "notes_on_the_results": {"doubts": ["With 1, 2 and 3 Mo a reacted structure lies lower in r²SCAN+rVV10, so the intact ones that the energies use are only metastable."]}, "run_times": ["relaxations with a learned potential, and not DFT, 4 runs (111 atoms): 1 to 25 s each on one shared H100.", "search for a cluster's structures on the learned potential PET-MAD-S v1.6.0 (111 atoms): 898 s on 8 vCPUs (AMD EPYC).", "search for a cluster's structures on the learned potential PET-OMat-S v1.0.0 (111 atoms): 378 s on 8 vCPUs (AMD EPYC).", "r²SCAN+rVV10 points of a first look at a cluster, in the DFT code, 10 runs (111 atoms): 109 to 252 s each on 16 vCPUs (AMD EPYC, Intel Xeon).", "r²SCAN+rVV10 points of a first look at a cluster (first steps chosen on PET-MAD-S v1.6.0, corrected to them), in the DFT code, 4 runs (111 atoms): 204 to 490 s each on 16 vCPUs (AMD EPYC, Intel Xeon).", "r²SCAN+rVV10 points that relax a cluster (first steps chosen on PET-MAD-S v1.6.0, corrected to them), in the DFT code, 3 runs (111 atoms): 275 to 556 s each on 16 vCPUs (AMD EPYC).", "r²SCAN+rVV10 points that relax a cluster, with the search for lower states (first steps chosen on PET-MAD-S v1.6.0, corrected to them), in the DFT code, 3 runs (111 atoms): 573 to 1,016 s each on 32 vCPUs (AMD EPYC).", "r²SCAN+rVV10 points that relax a cluster, with the search for lower states, in the DFT code (111 atoms): 1,134 s on 32 vCPUs (Intel Xeon).", "RPBE points that relax a cluster, with the search for lower states (first steps chosen on PET-MAD-S v1.6.0, corrected to them), in the DFT code, 2 runs (111 atoms): 367 to 1,581 s each on 32 vCPUs (AMD EPYC, Intel Xeon).", "PBEsol points that relax a cluster, with the search for lower states (first steps chosen on PET-MAD-S v1.6.0, corrected to them), in the DFT code, 2 runs (111 atoms): 385 to 400 s each on 32 vCPUs (AMD EPYC).", "r²SCAN+rVV10 single points of a cluster lifted off its slab, with the search for lower states, in the DFT code, 2 runs (3 atoms): 145 to 191 s each on 8 vCPUs (Intel Xeon)."]}